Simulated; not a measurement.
{"series": "Ideal strengths of C40 TaSi2", "what_changes": "the load", "about": "These values are gathered from the members' own records, and the series may have further members that aren't given here. A pair of members is compared in the methods that have both. The methods disagree on it if two put it in opposite orders, each by more than any stated margin, and it's otherwise too close to tell if one is within that margin. Signs are counted likewise. A percentage is null where the mean size is within the margin. Agreement between methods doesn't show that they're right.", "quantities": [{"quantity": "the peak stress, in GPa", "methods_and_checks": [{"for": ["tension along [0 0 0 1]", "tension along [1 0 -1 0]", "tension along [2 -1 -1 0]"], "about": "The ideal strength is the first peak of the true stress against the engineering strain, along a path that keeps the cell's periodicity and the symmetry that the load leaves. It is an upper bound for a crystal with no defects, and real ones usually fail far below it. Each functional followed its own path in VASP 6.6.1 (a patched build). On the cases calculated so far, the main method missed its check against published measurements, most of them taken from abstracts or at second hand: the limit in tension should be at least the strength of the best whiskers, nanowires and sheets, and was 2.4 times that at the median of 31 axes. But it was over 10% below in 5, mostly fcc metals along [1 1 0], whose measurements are themselves doubtful. Over all, the order was right in 84% of the pairs whose measurements differ by over 30%."}, {"for": ["shear on (0 0 0 1) along [-1 2 -1 0]", "shear on (0 0 0 1) along [0 1 -1 0]", "shear on (1 1 -2 0) along [0 0 0 1]"], "about": "The ideal strength is the first peak of the true stress against the engineering strain, along a path that keeps the cell's periodicity and the symmetry that the load leaves. It is an upper bound for a crystal with no defects, and real ones usually fail far below it. Each functional followed its own path in VASP 6.6.1 (a patched build). On the cases calculated so far, the main method missed its check against published measurements, most of them taken from abstracts or at second hand: a crystal's lowest limit in shear differed from the stress at an indenter's first pop-in by 38% (1.9 GPa) at the median of 22 crystals, and was the higher in 12, and the order was right in 83% of the pairs whose measurements differ by over 30%."}], "members": [{"member": "tension along [0 0 0 1]", "note": "In r²SCAN the path becomes unstable at about 15.8% strain and 36.5 GPa, which is 96% of its highest stress, by a soft phonon at Γ. Beyond that the crystal would leave this path. It may fail there, or turn into a less symmetric form that carries more, which wasn't followed.", "r2SCAN": 38.1, "PBEsol": 37.8, "RPBE": 33.8}, {"member": "tension along [1 0 -1 0]", "r2SCAN": 25.6, "PBEsol": 26.0, "RPBE": 22.8}, {"member": "tension along [2 -1 -1 0]", "r2SCAN": 29.7, "PBEsol": 30.3, "RPBE": 26.6}, {"member": "shear on (0 0 0 1) along [-1 2 -1 0]", "r2SCAN": 22.6, "PBEsol": 20.9, "RPBE": 19.4}, {"member": "shear on (0 0 0 1) along [0 1 -1 0]", "r2SCAN": 21.9, "PBEsol": 20.5, "RPBE": 18.8}, {"member": "shear on (1 1 -2 0) along [0 0 0 1]", "r2SCAN": 23.4, "PBEsol": 21.5, "RPBE": 20.0}], "agreement": {"margin": 0.2, "all methods": {"on_each_member's_sign": {"agree": 6, "disagree": 0}, "on_each_pair's_order": {"agree": 15, "disagree": 0}}, "PBEsol against r2SCAN": {"on_each_member's_sign": {"agree": 6, "disagree": 0}, "on_each_pair's_order": {"agree": 15, "disagree": 0}, "mean_difference": -0.717, "mean_absolute_difference_as_percent_of_the_mean_size": 3.9, "mean_absolute_difference_in_changes_between_members_as_percent_of_their_mean_size": 19.0}, "RPBE against r2SCAN": {"on_each_member's_sign": {"agree": 6, "disagree": 0}, "on_each_pair's_order": {"agree": 15, "disagree": 0}, "mean_difference": -3.32, "mean_absolute_difference_as_percent_of_the_mean_size": 12.3, "mean_absolute_difference_in_changes_between_members_as_percent_of_their_mean_size": 8.1}}}, {"quantity": "the strain at the peak, in per cent", "methods_and_checks": [{"for": ["tension along [0 0 0 1]", "tension along [1 0 -1 0]", "tension along [2 -1 -1 0]"], "about": "The ideal strength is the first peak of the true stress against the engineering strain, along a path that keeps the cell's periodicity and the symmetry that the load leaves. It is an upper bound for a crystal with no defects, and real ones usually fail far below it. Each functional followed its own path in VASP 6.6.1 (a patched build). On the cases calculated so far, the main method missed its check against published measurements, most of them taken from abstracts or at second hand: the limit in tension should be at least the strength of the best whiskers, nanowires and sheets, and was 2.4 times that at the median of 31 axes. But it was over 10% below in 5, mostly fcc metals along [1 1 0], whose measurements are themselves doubtful. Over all, the order was right in 84% of the pairs whose measurements differ by over 30%."}, {"for": ["shear on (0 0 0 1) along [-1 2 -1 0]", "shear on (0 0 0 1) along [0 1 -1 0]", "shear on (1 1 -2 0) along [0 0 0 1]"], "about": "The ideal strength is the first peak of the true stress against the engineering strain, along a path that keeps the cell's periodicity and the symmetry that the load leaves. It is an upper bound for a crystal with no defects, and real ones usually fail far below it. Each functional followed its own path in VASP 6.6.1 (a patched build). On the cases calculated so far, the main method missed its check against published measurements, most of them taken from abstracts or at second hand: a crystal's lowest limit in shear differed from the stress at an indenter's first pop-in by 38% (1.9 GPa) at the median of 22 crystals, and was the higher in 12, and the order was right in 83% of the pairs whose measurements differ by over 30%."}], "members": [{"member": "tension along [0 0 0 1]", "note": "In r²SCAN the path becomes unstable at about 15.8% strain and 36.5 GPa, which is 96% of its highest stress, by a soft phonon at Γ. Beyond that the crystal would leave this path. It may fail there, or turn into a less symmetric form that carries more, which wasn't followed.", "r2SCAN": 20.0, "PBEsol": 20.0, "RPBE": 20.0}, {"member": "tension along [1 0 -1 0]", "r2SCAN": 15.0, "PBEsol": 16.3, "RPBE": 15.0}, {"member": "tension along [2 -1 -1 0]", "r2SCAN": 17.5, "PBEsol": 17.5, "RPBE": 17.5}, {"member": "shear on (0 0 0 1) along [-1 2 -1 0]", "r2SCAN": 20.5, "PBEsol": 19.2, "RPBE": 19.2}, {"member": "shear on (0 0 0 1) along [0 1 -1 0]", "r2SCAN": 19.2, "PBEsol": 18.7, "RPBE": 18.5}, {"member": "shear on (1 1 -2 0) along [0 0 0 1]", "r2SCAN": 20.6, "PBEsol": 20.1, "RPBE": 19.2}], "agreement": {"margin": 2.0, "all methods": {"on_each_member's_sign": {"agree": 6, "disagree": 0}, "on_each_pair's_order": {"agree": 5, "disagree": 0, "too_close_to_tell": 10}}, "PBEsol against r2SCAN": {"on_each_member's_sign": {"agree": 6, "disagree": 0}, "on_each_pair's_order": {"agree": 6, "disagree": 0, "too_close_to_tell": 9}, "mean_difference": -0.167, "mean_absolute_difference_as_percent_of_the_mean_size": 3.2, "mean_absolute_difference_in_changes_between_members_as_percent_of_their_mean_size": 39.7}, "RPBE against r2SCAN": {"on_each_member's_sign": {"agree": 6, "disagree": 0}, "on_each_pair's_order": {"agree": 6, "disagree": 0, "too_close_to_tell": 9}, "mean_difference": -0.567, "mean_absolute_difference_as_percent_of_the_mean_size": 3.0, "mean_absolute_difference_in_changes_between_members_as_percent_of_their_mean_size": 30.7}}}]}